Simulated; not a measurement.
{"series": "Ru clusters on chlorinated monoclinic HfO₂(-111), with 2.3 terminal Cl and 6.9 bridging Cl per nm²", "what_changes": "the number of atoms", "about": "These values are gathered from the members' own records, and the series may have further members that aren't given here. A pair of members is compared in the methods that have both. The methods disagree on it if two put it in opposite orders, each by more than any stated margin, and it's otherwise too close to tell if one is within that margin. Signs are counted likewise. A percentage is null where the mean size is within the margin. Agreement between methods doesn't show that they're right.", "quantities": [{"quantity": "energy per atom over the bulk metal, in eV", "methods_and_checks": ["Slab DFT in our DFT code, on the lowest flat and heaped clusters that a search with learned potentials and DFT found. Each semilocal method relaxed those, and any hybrid's or VASP's values are single points. A positive binding is a gain. One that breaks or much stretches a bond of the slab counts as reacted, and is used only where no other was found, or where most clusters react. A cluster is heaped if an atom sits on top of others, or stands over 1.2 Å above one and clearly further from the slab, so an upright one counts. Any other is called flat, and can be tilted, puckered or even three-dimensional. Either may be a saddle. This method missed our own marks against measurements. In r²SCAN+rVV10, dimers' binding on metals had a median error of 47% (0.09 eV; always guessing the measured median gives 34%), too strong in 6 of 14, with the right sign in 10 of 11 changes over 0.1 eV. Lone atoms' binding, nearly all on metals, had a median error of 26% (0.53 eV; always guessing the measured median gives 15%), too strong in 21 of 26, with the right sign in 48 of 62 changes over 0.1 eV. Whether the flat cluster of six is the lower gave the observed wetting in 50 of 59 pairs, and wrongly said 'wets' in 9 and 'does not wet' in 0, while guessing that metals alone are wetted gets 50. No nitride, silica or passivated face was among these. The search can miss a form's lowest cluster, and the slab, its mesh or a sheet's cell can be too small. A search of twice the effort from another seed, on 25 random pairs whose surface mostly stays intact, ended over 0.1 eV lower for 8 of 129 structures and as much higher for 1 (by at most 1.2 eV, or 11% of that one's binding against free atoms). It found 6 forms that the first hadn't, and missed 3. With a denser mesh (and a metal one layer thicker) or a wider sheet, the binding per atom of 12 clusters of four against free atoms moved by at most 0.09 eV (2%). Heaped less flat moved by at most 0.11 eV (10% of its mean size), but for one case whose new search missed the lowest heap, by 2.0 eV."], "members": [{"member": "2 atoms", "note": "The surface reacts, and a lower structure may well have been missed.", "r²SCAN+rVV10": 2.93, "PBEsol": 3.0, "rev-vdW-DF2": 2.95}, {"member": "3 atoms", "note": "The surface reacts, and a lower structure may well have been missed.", "r²SCAN+rVV10": 2.55, "PBEsol": 2.45, "rev-vdW-DF2": 2.48}], "agreement": {"margin": 0.04, "all methods": {"on_each_member's_sign": {"agree": 2, "disagree": 0}, "on_each_pair's_order": {"agree": 1, "disagree": 0}}, "PBEsol against r²SCAN+rVV10": {"on_each_member's_sign": {"agree": 2, "disagree": 0}, "on_each_pair's_order": {"agree": 1, "disagree": 0}, "mean_difference": -0.015, "mean_absolute_difference_as_percent_of_the_mean_size": 3.1, "mean_absolute_difference_in_changes_between_members_as_percent_of_their_mean_size": 44.7}, "rev-vdW-DF2 against r²SCAN+rVV10": {"on_each_member's_sign": {"agree": 2, "disagree": 0}, "on_each_pair's_order": {"agree": 1, "disagree": 0}, "mean_difference": -0.025, "mean_absolute_difference_as_percent_of_the_mean_size": 1.6, "mean_absolute_difference_in_changes_between_members_as_percent_of_their_mean_size": 23.7}}}]}